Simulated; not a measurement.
{"series": "Pairs of a vacancy of O with a defect on a site of Ge in rutile GeO2, at the charge +3", "what_changes": "the partner", "about": "These values are gathered from the members' own records, and the series may have further members that aren't given here. A pair of members is compared in the methods that have both. The methods disagree on it if two put it in opposite orders, each by more than any stated margin, and it's otherwise too close to tell if one is within that margin. Signs are counted likewise. A percentage is null where the mean size is within the margin. Agreement between methods doesn't show that they're right.", "quantities": [{"quantity": "the relaxation volume with the Fermi level tied to the conduction band's edge, in Å³", "methods_and_checks": ["Plane-wave PAW DFT, from supercells' stresses, with each method on its own lattice. Against measurements, and as a share of their mean size, HSE06 missed the volumes of 12 dopants in Si, Ge, GaAs and diamond by 20% on average, the pressure shifts of 16 levels in Si, Ge, GaAs and InP by 19%, and the traceless dipoles of 6 defects in Si and diamond by 26%, with every clear sign right. Most of those levels' shifts are largely the band's own. No other host was checked, and so no oxide or nitride."], "members": [{"member": "As on a site of Ge", "note": "In the search this pair lay above its separated parts at every Fermi level, so it isn't bound, and would last only while they can't move.", "HSE06": 30.7, "DD-r²SCAN": 29.5, "r²SCAN": 29.8}, {"member": "Sb on a site of Ge", "note": "In the search this pair lay above its separated parts at every Fermi level, so it isn't bound, and would last only while they can't move.", "HSE06": 36.4, "DD-r²SCAN": 35.2, "r²SCAN": 35.6}], "agreement": {"margin": 0.7, "all methods": {"on_each_member's_sign": {"agree": 2, "disagree": 0}, "on_each_pair's_order": {"agree": 1, "disagree": 0}}, "DD-r²SCAN against HSE06": {"on_each_member's_sign": {"agree": 2, "disagree": 0}, "on_each_pair's_order": {"agree": 1, "disagree": 0}, "mean_difference": -1.2, "mean_absolute_difference_as_percent_of_the_mean_size": 3.6, "mean_absolute_difference_in_changes_between_members_as_percent_of_their_mean_size": 0.0}, "r²SCAN against HSE06": {"on_each_member's_sign": {"agree": 2, "disagree": 0}, "on_each_pair's_order": {"agree": 1, "disagree": 0}, "mean_difference": -0.85, "mean_absolute_difference_as_percent_of_the_mean_size": 2.5, "mean_absolute_difference_in_changes_between_members_as_percent_of_their_mean_size": 1.8}}}]}